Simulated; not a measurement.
{"formula": "MgTa2O6", "space_group": "Pbcn", "property": "a calculation that gave no result", "of": {"calculation": "the study of a defect in HSE06", "settings": {"put": "Ce", "on": "Mg"}}, "method": {"name": "the study of a defect in HSE06, for the crystal as relaxed in r²SCAN", "program": "VASP 6.6.1"}, "notes": ["The remaining notes are on the crystal's structure and ground state.", "In a wide-gap oxide of Ti, V, Nb, Ta, Mo or W, the gap in r²SCAN is typically 0 to 15% below the measured edge of absorption, by our tests."], "structure": {"cell": {"a": 14.19, "b": 5.713, "c": 5.038}, "sites": [["Mg", "4c", 0, 0.1606, 0.25], ["Ta", "8d", 0.1598, 0.3215, 0.7424], ["O", "8d", 0.0793, 0.1155, 0.5902], ["O", "8d", 0.0962, 0.3952, 0.0712], ["O", "8d", 0.2442, 0.3745, 0.4176]], "relaxed_in": "r²SCAN", "starting_structure": "a guess, made by putting other elements into another crystal's structure, and relaxing or resizing it with learned potentials"}, "ground_state": {"method": "r²SCAN", "program": "our DFT code", "energy_above_hull_meV_per_atom": 0, "magnetic_order": "none"}, "notes_on_the_results": {"notes": ["It was stopped before it finished."]}, "run_times": {"this_calculation": ["Our DFT code, r²SCAN single point (36 atoms, 24 k-points): 12 s on 4 vCPUs (Intel Xeon).", "Our DFT code, HSE06 single point with band energies (36 atoms, 18 k-points, bands at 2 k-points): 74 s on 16 vCPUs (AMD EPYC).", "Our DFT code, r²SCAN single point with band energies (36 atoms, 50 k-points, bands at 4 k-points): 5 s on 16 vCPUs (AMD EPYC).", "Our DFT code, r²SCAN DFPT Γ-point phonons, permittivity and Born charges with their ground state (36 atoms, 24 k-points, further k-points of its own for the field's response): 77 s on 16 vCPUs (AMD EPYC).", "pydefect, finite-size charge corrections, 32 runs: 1 to 4 s each on 4 vCPUs, summing to 74 s."]}}